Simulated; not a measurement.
{"title": "Ordered monolayers of R–OH (R = 1H,1H,2H,2H-perfluorodecyl) on bare Ta(110)", "method": "Plane-wave PAW DFT in VASP 6.6.1, at 0 K with no vibrations. rev-vdW-DF2 relaxed the structures, and r²SCAN+rVV10, optB88-vdW and BEEF-vdW are single points on those. The three vdW-DFs use VASP's recommended PAW datasets at 500 eV, and r²SCAN+rVV10 harder ones at 600 eV. The single points have real-space projectors, a dipole correction and on a metal a finer mesh of k-points than the relaxations. Smearing is Gaussian, of 0.15 eV on a metal and otherwise 0.03, and energies are extrapolated to none. At each density, rigid molecules with extended chains were packed from random starts, the learned potential PET-MAD-S with D3 relaxed and varied the best of those, and DFT relaxed the lowest few. The free molecule is the lowest of up to four conformers, with its chain extended.", "known_errors": "This kind of calculation missed our marks against measured monolayers, each of which was compared at its measured density, or else at the one with the lowest energy per molecule. For 33 layers the change of work function was off by 0.5 to 0.6 eV (69 to 87%, by the functional), mostly too negative, which is about as poor as guessing one value. Only 8 of those were measured from a clean face, and there rev-vdW-DF2 was off by 0.4 eV (56%). The tilts of 22 were off by 23° (109%), mostly too large. The thicknesses of 13 were off by 18%, and the densities of 18 by 19%, both mostly too small. The energies are unchecked. A second, harder search of 55 random layers found a packing over 0.1 eV lower for 3 of them, by up to 0.3 eV (16%). It moved their changes of work function, which depend strongly on the packing, by about 0.14 eV (12%) on average, and by up to 1.6 eV. Finer k-points moved 16 layers' energies by at most 0.02 eV (0.3% on average). The layer is a perfect crystal with at most three molecules in its cell, on a flat face. So small a cell can space the heads unevenly, which overstates a layer's crowding. A real layer has disordered chains, domains and pinholes, and may rebuild the face, as thiolates do on Cu, Ag and Au by binding adatoms. The search started from the stated form of the head, with acidic protons free to move, so another form may be lower. No barrier to forming the layer, or to its falling apart, was calculated. The energies leave out the entropy that a gas loses on binding, and any solvent, so they don't by themselves say which density forms. ", "face": {"name": "bare Ta(110)", "made": "The slab was cut from the bulk crystal, with 4 atomic layers. The lowest 2 are held at the bulk's places. It keeps the lattice constants of r²SCAN+rVV10, and was relaxed again in each layer's own cell."}, "molecule": {"formula": "C₁₀H₅F₁₇O", "smiles": "OCCC(F)(F)C(F)(F)C(F)(F)C(F)(F)C(F)(F)C(F)(F)C(F)(F)C(F)(F)F", "R": "1H,1H,2H,2H-perfluorodecyl"}, "equation": "R–OH → RO* + ½ H₂", "notation": "* marks what is on the face, and a negative energy is downhill from the clean face and the gas. A tilt is from the face's normal, and the thickness runs from the clean face's highest atom to each molecule's highest, both other than H, and is averaged over the cell's molecules. The change of work function is that of the vacuum level over the face, against that under the slab.", "layers": [{"molecules_per_nm²": 3.72, "area_per_molecule_Å²": 26.8, "molecules_in_the_cell": 2, "k_points": "4×8", "energy_of_the_equation_per_molecule_eV": {"rev-vdW-DF2": -2.8, "r²SCAN+rVV10": -3.25, "optB88-vdW": -3.35, "BEEF-vdW": -2.71}, "energy_per_area_in_rev-vdW-DF2_eV_per_nm²": -10.4, "change_of_work_function_eV": {"rev-vdW-DF2": -0.11, "r²SCAN+rVV10": -0.25, "optB88-vdW": -0.09, "BEEF-vdW": -0.04}, "work_function_of_the_clean_slab_eV": {"rev-vdW-DF2": 5.06, "r²SCAN+rVV10": 5.01, "optB88-vdW": 4.99, "BEEF-vdW": 5.01}, "tilt_of_each_tail_degrees": [25, 28], "thickness_Å": 14.3, "gauche_bonds_within_the_cell's_tails": 0, "each_molecule's_bonds_to_the_face_Å": ["O–Ta 2.21, O–Ta 2.22, O–Ta 2.26", "O–Ta 2.21, O–Ta 2.21, O–Ta 2.27"], "packings_relaxed_with_the_potential": 80, "DFT's_other_packings_above_it_eV_per_molecule": [0.0, 0.02]}, {"molecules_per_nm²": 3.26, "area_per_molecule_Å²": 30.7, "molecules_in_the_cell": 1, "k_points": "7×8", "energy_of_the_equation_per_molecule_eV": {"rev-vdW-DF2": -2.95, "r²SCAN+rVV10": -3.34, "optB88-vdW": -3.45, "BEEF-vdW": -2.9}, "energy_per_area_in_rev-vdW-DF2_eV_per_nm²": -9.6, "change_of_work_function_eV": {"rev-vdW-DF2": -0.01, "r²SCAN+rVV10": -0.13, "optB88-vdW": 0.0, "BEEF-vdW": 0.05}, "work_function_of_the_clean_slab_eV": {"rev-vdW-DF2": 5.0, "r²SCAN+rVV10": 5.0, "optB88-vdW": 4.98, "BEEF-vdW": 5.0}, "tilt_of_each_tail_degrees": [34], "thickness_Å": 13.5, "gauche_bonds_within_the_cell's_tails": 0, "each_molecule's_bonds_to_the_face_Å": ["O–Ta 2.20, O–Ta 2.23, O–Ta 2.26"], "packings_relaxed_with_the_potential": 64, "DFT's_other_packings_above_it_eV_per_molecule": [0.04, 0.05]}, {"molecules_per_nm²": 2.61, "area_per_molecule_Å²": 38.4, "molecules_in_the_cell": 1, "k_points": "6×8", "energy_of_the_equation_per_molecule_eV": {"rev-vdW-DF2": -2.88, "r²SCAN+rVV10": -3.23, "optB88-vdW": -3.36, "BEEF-vdW": -2.79}, "energy_per_area_in_rev-vdW-DF2_eV_per_nm²": -7.5, "change_of_work_function_eV": {"rev-vdW-DF2": -0.82, "r²SCAN+rVV10": -0.95, "optB88-vdW": -0.81, "BEEF-vdW": -0.76}, "work_function_of_the_clean_slab_eV": {"rev-vdW-DF2": 5.06, "r²SCAN+rVV10": 5.02, "optB88-vdW": 4.99, "BEEF-vdW": 5.01}, "tilt_of_each_tail_degrees": [50], "thickness_Å": 11.1, "gauche_bonds_within_the_cell's_tails": 0, "each_molecule's_bonds_to_the_face_Å": ["O–Ta 2.21, O–Ta 2.22, O–Ta 2.26"], "packings_relaxed_with_the_potential": 59, "DFT's_other_packings_above_it_eV_per_molecule": [0.05, 0.06]}], "between_the_densities": {"molecules_per_nm²_with_the_lowest_energy_per_molecule": {"rev-vdW-DF2": 3.26, "r²SCAN+rVV10": 3.26, "optB88-vdW": 3.26, "BEEF-vdW": 3.26}, "one_density_is_within_0.05_eV_of_the_lowest_in_every_method": true, "energy_of_each_added_molecule_eV": {"from 2.61 to 3.26 per nm²": {"rev-vdW-DF2": -3.2, "r²SCAN+rVV10": -3.8, "optB88-vdW": -3.8, "BEEF-vdW": -3.3}, "from 3.26 to 3.72 per nm²": {"rev-vdW-DF2": -1.8, "r²SCAN+rVV10": -2.6, "optB88-vdW": -2.6, "BEEF-vdW": -1.4}}, "note": "An added molecule's energy is a small difference between two layers, which magnifies their errors several times."}, "structure_of_one_layer": {"molecules_per_nm²": 3.26, "cell_Å": [[-5.705, 0.0, 0.0], [-0.951, -5.379, 0.0], [0.0, 0.0, 42.0]], "atoms_Å": ["Ta -3.80 -1.34 1.00 held", "Ta -2.85 0.00 3.33 held", "Ta -2.87 -4.03 5.64", "Ta -1.94 -2.69 7.94", "Ta -0.95 -1.34 1.00 held", "Ta 0.00 0.00 3.33 held", "Ta -5.71 -4.03 5.65", "Ta -4.76 -2.73 7.87", "Ta -2.85 -4.03 1.00 held", "Ta -1.90 -2.69 3.33 held", "Ta -0.96 -1.34 5.68", "Ta 0.01 0.05 7.96", "Ta -5.70 -4.03 1.00 held", "Ta -4.75 -2.69 3.33 held", "Ta -3.82 -1.33 5.67", "Ta -2.89 0.04 7.91", "O -2.39 -6.40 9.27", "C -2.51 -6.43 10.73", "C -1.25 -7.04 11.33", "C -1.53 -7.53 12.74", "F -2.45 -8.57 12.70", "F -2.09 -6.52 13.49", "C -0.25 -8.05 13.47", "F 0.66 -7.02 13.47", "F 0.26 -9.08 12.72", "C -0.46 -8.55 14.94", "F -1.00 -7.52 15.66", "F -1.34 -9.59 14.91", "C 0.84 -9.03 15.68", "F 1.39 -10.05 14.96", "F 1.73 -7.98 15.71", "C 0.60 -9.52 17.15", "F 0.08 -8.48 17.87", "F -0.30 -10.55 17.12", "C 1.89 -10.02 17.89", "F 2.40 -11.08 17.20", "F 2.82 -9.01 17.90", "C 1.66 -10.47 19.37", "F 0.75 -11.49 19.39", "F 1.17 -9.42 20.09", "C 2.93 -10.98 20.12", "F 2.58 -11.33 21.38", "F 3.46 -12.07 19.50", "F 3.88 -10.02 20.19", "H -2.67 -5.40 11.08", "H -3.40 -7.04 10.96", "H -0.42 -6.31 11.35", "H -0.94 -7.92 10.73"]}, "run_times": ["rev-vdW-DF2 relaxation of a molecule in VASP, with the learned potential PET-MAD-S choosing the steps, 2 runs (33 atoms): 599 to 876 s each on 32 vCPUs (AMD EPYC).", "single points of a molecule in VASP, in rev-vdW-DF2, optB88-vdW, BEEF-vdW (33 atoms): 692 s on 32 vCPUs (AMD EPYC).", "single points of a molecule in VASP, in r²SCAN+rVV10 (33 atoms): 335 s on 32 vCPUs (AMD EPYC).", "rev-vdW-DF2 relaxation of a molecule in VASP, with the learned potential PET-MAD-S choosing the steps (2 atoms): 160 s on 8 vCPUs (AMD EPYC).", "single points of a molecule in VASP, in rev-vdW-DF2, optB88-vdW, BEEF-vdW (2 atoms): 206 s on 8 vCPUs (AMD EPYC).", "single points of a molecule in VASP, in r²SCAN+rVV10 (2 atoms): 183 s on 8 vCPUs (AMD EPYC).", "search over packings with the learned potential PET-MAD-S and D3 (92 atoms): 534 s on 32 vCPUs (AMD EPYC).", "rev-vdW-DF2 relaxation in VASP, with the learned potential PET-MAD-S choosing the steps, 7 runs (52 to 92 atoms): 2,211 to 10,462 s each on 32 vCPUs (AMD EPYC, Intel Xeon).", "rev-vdW-DF2 relaxation in VASP, with the learned potential PET-MAD-S choosing the steps, 10 runs (16 to 48 atoms): 715 to 2,468 s each on 16 vCPUs (AMD EPYC, Intel Xeon).", "single points in VASP, in rev-vdW-DF2, optB88-vdW, BEEF-vdW, 2 runs (52 to 92 atoms): 1,664 to 4,851 s each on 32 vCPUs (AMD EPYC).", "single points in VASP, in r²SCAN+rVV10, 6 runs (16 to 92 atoms): 3,039 to 9,765 s each on 32 vCPUs (AMD EPYC, Intel Xeon).", "single points in VASP, in rev-vdW-DF2, with spin, 2 runs (52 to 92 atoms): 720 to 2,166 s each on 32 vCPUs (AMD EPYC).", "single points in VASP, in rev-vdW-DF2, optB88-vdW, BEEF-vdW, 6 runs (16 to 48 atoms): 1,907 to 4,039 s each on 16 vCPUs (AMD EPYC, Intel Xeon).", "search over packings with the learned potential PET-MAD-S and D3, 2 runs (48 to 52 atoms): 133 to 217 s each on 16 vCPUs (AMD EPYC).", "single points in VASP, in rev-vdW-DF2, with spin (48 atoms): 1,297 s on 16 vCPUs (AMD EPYC)."]}